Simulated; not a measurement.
{"reaction": "Ir(EtCp)(cod) + SiH4 → Ir(SiH3)(cod) + EtCpH", "what": "Silylation in the gas: the SiH3 of SiH4 takes the place of EtCp on Ir, and that leaves with its H.", "abbreviations": {"EtCpH": "1-ethylcyclopentadiene, C7H10", "EtCp": "ethylcyclopentadienyl, C7H9", "cod": "1,5-cyclooctadiene, C8H12"}, "about": "One reaction of two uncharged molecules in the gas. The first is a precursor for atomic layer or chemical vapour deposition, a fragment of one or the product of its earlier exchanges, and the other a co-reactant, etchant, by-product or radical that it may meet. Such reactions run where doses overlap, and are only analogues of those on a surface. The reaction was listed by rule, so the same pair may react faster in another way, and its molecules may never have been made. Each is taken as a monomer, though some, such as BH3 and many of Al's, dimerise. Formulas show which atoms are joined, and no multiple bonds.", "method": {"program": "PySCF 2.15.1, in Gaussian basis sets with density fitting. Elements beyond Kr have scalar-relativistic core potentials, and lighter ones no relativity.", "search": "The learned potential OrbMol-v2 searched each molecule's shapes, conformers and spins. It sought the path from random guesses with the bonds half made, and by drawing the free molecules together, and followed each saddle down on both sides. Isomers of one complex are taken to interconvert freely.", "structures": "The lowest few forms of each molecule and the lowest path's saddles were relaxed in ωB97X-D3(BJ), in def2-TZVP with def2-SVP on C and H. So were that path's intermediates, and the reactants' complex and the deepest one where the potential binds them by over 34 kJ/mol, in one whole spin. That functional also gave the harmonic vibrations (by finite differences), the dipoles, the Mayer bond orders and the Hirshfeld charges, whose free atoms are spherical, spin-restricted Hartree–Fock ones.", "energies": "Single points on those structures in def2-TZVPD, with no counterpoise correction. ωB97M-V is the main method, and each molecule has the spin that is lowest in it. Open shells are unrestricted, and so is a singlet saddle, pair's complex or molecule with a partly filled d shell, where ωB97X-D3(BJ) finds that lower. Those states were tested for stability only in that functional, from which the others start. The d⁰ molecules of Cr, Ru and Os were tested too, unless a doubt says otherwise, but are taken as open shells only where all four functionals prefer that by 8 kJ/mol or more, since exact exchange favours it. Other singlet molecules are restricted and untested. r²SCAN has no exact exchange, and usually puts barriers too low. Spin–orbit coupling is left out, but for the levels of free O, OH and halogen atoms, which are from separate first-order PBE0 runs in our DFT code.", "thermal_terms": "Ideal gases at 1 bar, of rigid rotors with unscaled harmonic vibrations, each in one conformer. The entropy of modes under about 100 cm⁻¹ is damped by Grimme's formula. All the methods share these terms.", "rates": "Transition-state theory from the free reactants over each saddle, with Eckart's tunnelling. That is in series with their meeting, as hard spheres 5 Å across, and with the products' parting, by detailed balance with such a meeting (or for a single product, with its falling apart at kT/h). They're forward rates, in the limit of high pressure, with any complex in a steady state. An error of 10 kJ/mol changes one eightfold at 300 °C. The shared entropies' error can be tenfold too, and isn't in the spread."}, "known_errors": ["Against measurements on small molecules, ωB97M-V missed three of our five marks. Its reaction enthalpies are off by 7 kJ/mol on average (8%) in 27 cases with no transition metal, which passed, and by 20 (24%) in 14 with one, which missed. Its 16 rates of abstraction are off threefold on average, which passed. Its 12 other rates are off twentyfold, and their changes between like cases by 106%, which missed. The worst are its only two of transition metals: Ti(NMe2)4 with NH3 is ten million times too slow, for no known reason, and Fe(CO)4 with H2, which changes spin, 20,000 times too fast. Its 20 activation energies are off by 7 kJ/mol (42%), which missed. In that order CCSD(T), which lacks that Ti case, is off by 6%, 16%, elevenfold, eightfold and 21%. Four more cases have no calculated rate. Nearly all the rates are of silanes and germanes, and none is of Mo, W, Ru, Rh or Ir, nor of an exchange between centres, a silylation, an addition to an oxo or a transfer of O.", "In 47 random cases with a rate, most of them small, a separate search from other random starts gave one over ten times higher in 1 (2%), by 300,000 times, and over ten times lower in 2.", "DFT refines only the potential's lowest saddle for a stage, unless that fails. "], "molecules": {"Ir(EtCp)(cod)": {"spin": "singlet", "reacting_bonds": ["Ir–C 2.21 Å, order 0.43; summed over that group's 5 donor atoms, 1.95"], "charges_e": ["Ir +0.19"], "dipole_D": 1.19, "symmetry_number": 1}, "SiH4": {"spin": "singlet", "reacting_bonds": ["H–Si 1.48 Å, order 0.96"], "dipole_D": 0.0, "symmetry_number": 12}, "Ir(SiH3)(cod)": {"spin": "singlet", "reacting_bonds": ["Ir–Si 2.38 Å, order 0.93"], "charges_e": ["Ir +0.15"], "dipole_D": 4.33, "symmetry_number": 1}, "EtCpH": {"spin": "singlet", "reacting_bonds": ["H–C 1.11 Å, order 0.92"], "dipole_D": 0.76, "symmetry_number": 1}}, "reaction_enthalpy_at_298_K_kJ_mol": {"ωB97M-V": 212.9, "PW6B95-D3(BJ)": 201.3, "PBE0-D3(BJ)": 196.3, "r²SCAN-D4": 188.1, "range": "24.8 kJ/mol, 12% of their mean size", "signs": "agree"}, "of_which_zero_point_kJ_mol": 2.6, "reaction_entropy_at_298_K_J_mol_K": 68.4, "ωB97M-V_reaction_free_energy_at_1_bar_kJ_mol": {"100 °C": 187.2, "200 °C": 180.0, "300 °C": 172.7, "400 °C": 165.4}, "paths": [{"whole_spin": "singlet", "tries": 216, "path": "The lowest found. A lower one may exist.", "stages": [{"imaginary_mode_cm-1": "167i", "enthalpy_over_the_free_reactants_at_298_K_kJ_mol": {"ωB97M-V": 106.7, "PW6B95-D3(BJ)": 97.9, "PBE0-D3(BJ)": 95.1, "r²SCAN-D4": 90.7, "range": "16.0 kJ/mol, 16% of their mean size", "signs": "agree"}, "of_which_zero_point_kJ_mol": 5.3, "entropy_at_298_K_J_mol_K": -152.1, "parting": ["Ir–C 2.17 Å, order 0.41; summed over that group's 5 donor atoms, 1.60", "H–Si 1.50 Å, order 0.82"], "forming": ["Ir–Si 2.97 Å, order 0.19", "H–C 2.56 Å, order 0.00"], "charge_on_the_first_reactants_atoms_e": 0.02, "structure_Å": "Ir 0.00 0.00 0.00; C 1.50 -3.62 3.09; H 1.48 -4.71 3.20; H 2.33 -3.23 3.70; H 0.56 -3.22 3.51; C 1.67 -3.22 1.62; H 0.84 -3.64 1.02; H 2.59 -3.69 1.22; C 1.75 -1.74 1.38; C 1.92 -1.14 0.05; H 2.22 -1.70 -0.83; C 2.14 0.27 0.24; H 2.54 0.98 -0.49; C 1.72 0.55 1.56; H 1.74 1.54 2.04; C 1.62 -0.71 2.28; H 1.37 -0.81 3.34; C 0.03 0.08 -2.07; H 0.97 -0.33 -2.45; C -0.95 -0.89 -1.64; H -0.67 -1.94 -1.76; C -2.45 -0.63 -1.75; H -2.97 -1.47 -1.26; H -2.77 -0.65 -2.81; C -2.85 0.68 -1.06; H -3.85 0.58 -0.62; H -2.94 1.50 -1.80; C -1.86 1.08 0.03; H -2.28 1.13 1.04; C -0.75 1.95 -0.20; H -0.44 2.58 0.64; C -0.38 2.52 -1.56; H 0.62 2.98 -1.47; H -1.07 3.34 -1.84; C -0.35 1.44 -2.65; H -1.32 1.36 -3.16; H 0.38 1.72 -3.43; Si -1.75 -1.81 1.57; H -1.80 -2.51 2.89; H -0.89 -0.62 1.82; H -3.12 -1.36 1.23; H -1.28 -2.81 0.58"}, {"imaginary_mode_cm-1": "747i", "enthalpy_over_the_free_reactants_at_298_K_kJ_mol": {"ωB97M-V": 121.1, "PW6B95-D3(BJ)": 127.3, "PBE0-D3(BJ)": 105.2, "r²SCAN-D4": 105.4, "range": "22.1 kJ/mol, 19% of their mean size", "signs": "agree"}, "of_which_zero_point_kJ_mol": 4.0, "entropy_at_298_K_J_mol_K": -156.5, "parting": ["Ir–C 2.09 Å, order 0.54; summed over that group's 5 donor atoms, 1.62", "H–Si 2.61 Å, order 0.10"], "forming": ["Ir–Si 2.40 Å, order 0.83", "H–C 1.52 Å, order 0.40"], "other_bonds_between_the_two": ["Ir–H 1.70 Å, order 0.49"], "charge_on_the_first_reactants_atoms_e": 0.15, "structure_Å": "Ir 0.00 0.00 0.00; C 0.81 -3.60 2.69; H 0.96 -4.54 3.24; H -0.26 -3.33 2.79; H 1.01 -3.78 1.63; C 1.72 -2.49 3.24; H 2.77 -2.80 3.17; H 1.50 -2.34 4.32; C 1.56 -1.18 2.52; C 2.44 -0.49 1.77; H 3.48 -0.78 1.57; C 1.76 0.67 1.13; H 2.33 1.52 0.73; C 0.50 0.85 1.84; H -0.02 1.76 2.12; C 0.23 -0.49 2.33; H -0.65 -0.72 2.93; C -1.64 -0.78 -1.18; H -1.71 -1.87 -1.09; C -2.14 -0.04 -0.07; H -2.53 -0.64 0.77; C -2.74 1.36 -0.15; H -2.85 1.73 0.88; H -3.77 1.31 -0.57; C -1.85 2.32 -0.95; H -2.00 3.35 -0.59; H -2.14 2.33 -2.01; C -0.38 1.95 -0.82; H 0.25 2.69 -0.31; C 0.29 1.12 -1.78; H 1.36 1.32 -1.93; C -0.40 0.52 -2.99; H 0.31 -0.17 -3.47; H -0.62 1.31 -3.73; C -1.68 -0.25 -2.61; H -2.57 0.37 -2.74; H -1.80 -1.10 -3.30; Si 1.35 -1.64 -1.10; H 0.64 -2.40 -2.18; H -0.04 -1.32 1.08; H 2.54 -1.03 -1.78; H 1.93 -2.71 -0.23"}], "lowest_complexes_found": [{"what": "the products' complex", "enthalpy_over_the_free_reactants_at_298_K_kJ_mol": {"ωB97M-V": -12.5, "PW6B95-D3(BJ)": -6.7, "PBE0-D3(BJ)": -20.3, "r²SCAN-D4": -9.3, "range": "13.6 kJ/mol, 111% of their mean size", "signs": "agree"}, "entropy_at_298_K_J_mol_K": -165.6, "parting": ["Ir–C 2.15 Å, order 0.69; summed over that group's 5 donor atoms, 2.13", "H–Si 2.64 Å, order 0.00"], "forming": ["Ir–Si 2.38 Å, order 0.86", "H–C 1.10 Å, order 0.95"], "charge_on_the_first_reactants_atoms_e": 0.12}, {"what": "an intermediate that of the reacting bonds has only the old Ir–C and the new Ir–Si", "enthalpy_over_the_free_reactants_at_298_K_kJ_mol": {"ωB97M-V": 49.1, "PW6B95-D3(BJ)": 45.1, "PBE0-D3(BJ)": 34.6, "r²SCAN-D4": 22.4, "range": "26.7 kJ/mol, 71% of their mean size", "signs": "agree"}, "entropy_at_298_K_J_mol_K": -145.3, "parting": ["Ir–C 2.18 Å, order 0.54; summed over that group's 5 donor atoms, 1.13", "H–Si 2.37 Å, order 0.12"], "forming": ["Ir–Si 2.32 Å, order 1.01", "H–C 2.59 Å, order 0.00"], "other_bonds_between_the_two": ["Ir–H 1.59 Å, order 0.81"], "charge_on_the_first_reactants_atoms_e": 0.13}]}], "rates": {"°C": [100, 200, 300, 400], "log10_rate_constant_cm3_per_molecule_and_s": {"ωB97M-V": [-35.8, -29.4, -25.6, -23.6], "PW6B95-D3(BJ)": [-34.2, -28.6, -25.9, -24.0], "PBE0-D3(BJ)": [-33.5, -27.6, -24.1, -22.3], "r²SCAN-D4": [-32.3, -26.8, -23.9, -22.3], "range": [3.5, 2.6, 2.0, 1.7]}, "ωB97M-V_log10_chance_per_collision": [-26.4, -20.1, -16.3, -14.3], "ωB97M-V_limited_at_300_°C_by": "a saddle", "ωB97M-V_tunnelling_factor_at_the_highest_saddle": [1.0, 1.0, 1.0, 1.0]}, "run_times": ["search over shapes, conformers and spins, with the learned potential OrbMol-v2, 2 runs (25 to 37 atoms): 69 to 278 s each on 16 vCPUs (AMD EPYC, Intel Xeon).", "ωB97X-D3(BJ) relaxations and vibrations, and single points in four functionals, in PySCF (37 atoms): 11,325 s on 16 vCPUs (AMD EPYC).", "search over shapes, conformers and spins, with the learned potential OrbMol-v2, 2 runs (5 to 17 atoms): 13 to 39 s each on 4 vCPUs (AMD EPYC, Intel Xeon).", "ωB97X-D3(BJ) relaxations and vibrations, and single points in four functionals, in PySCF, 2 runs (5 to 17 atoms): 24 to 633 s each on 4 vCPUs (AMD EPYC).", "ωB97X-D3(BJ) relaxations and vibrations, and single points in four functionals, in PySCF (25 atoms): 3,334 s on 8 vCPUs (AMD EPYC).", "search for a reaction's path, with the learned potential OrbMol-v2, 2 runs (42 atoms): 3,279 to 4,829 s each on 16 vCPUs (AMD EPYC).", "ωB97X-D3(BJ) saddle search and vibrations, and single points in four functionals, in PySCF, 2 runs (42 atoms): 8,246 to 12,204 s each on 16 vCPUs (AMD EPYC).", "ωB97X-D3(BJ) relaxation of a complex, its vibrations, and single points in four functionals, in PySCF, 2 runs (42 atoms): 12,371 to 13,723 s each on 16 vCPUs (Intel Xeon)."]}